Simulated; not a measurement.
{"material": "F-43m BN(110) on I4₁/a BaMoO₄(112)", "family": "junctions of semiconductors and insulators", "design": {"substrate": "BaMoO4", "film": "BN F-43m", "fit": 1}, "method": "One abrupt interface between two stoichiometric slabs in vacuum, at 0 K, with the film strained to the substrate. Indices are on the axes of each space group's standard setting. Each crystal was relaxed beforehand in r²SCAN+rVV10 in VASP. The learned potential PET-MAD ranked its faces and endings, and with D3 chose the arrangement, and but for magnetic metals and some other magnets set the film's thinning and inner displacements and each slab's far face, which DFT holds as they are. r²SCAN+rVV10 in our DFT code (PAW, 480 eV, dipole correction) relaxed up to 6 Å on each side of the interface, and the same atoms of each slab alone, for up to three pairs of endings. The values are those of the pair with the highest work of separation less the cost of its two cuts, which is the potential's less what the bare slabs gain in DFT. Band edges are those of the unstrained bulk crystals in HSE06, plus any spin–orbit shift from r²SCAN in VASP, lined up by the atoms' potentials in each slab's middle, and followed to the interface along any field there.", "check_against_measurements": {"summary": "The valence offsets were compared with published measurements on 103 pairs, whatever face was measured, and the conduction offsets on 40, many of them derived from measured gaps. They were 0.91 and 0.93 eV off (root mean square). Half of the valence offsets were within 0.38 eV, but 19 missed by over 1 eV, and the worst by 3.9 eV. Sorted afterwards, those with a face that is said to be made neutral by a partly filled plane, or with a warning of a field, did no better than predicting no change, and those with a gap of over 6 eV were about 1.2 eV off. The work and the dipole are unchecked. About a fifth of the library was added after this comparison: most of its magnets, ordered alloys and semimetals, every crystal of over 24 atoms, and those with Pr, Nd or a noble gas.", "properties": {"valence offset": {"bar": "missed, with a mean error in a change of 0.92 eV, against a bar of 0.35 and 1.76 for predicting no change", "least_change_taken_as_resolved": "0.95 eV"}, "conduction offset": {"bar": "missed, with a mean error in a change of 0.70 eV, against a bar of 0.35 and 1.42 for predicting no change", "least_change_taken_as_resolved": "0.95 eV"}}}, "known_limit": "Our DFT code often warns that a k-mesh, which is shifted off Γ, lacks the crystal's symmetry. For 107 bulk crystals with that warning, the HSE06 gaps were within 0.1 eV of VASP's. Its effect on the slabs is untested.", "warnings": ["Nothing tests how far the two crystals would react in time, or whether this interface could be grown. Other faces, endings or oxygen contents can give very different values."], "caution": "Some of these results are doubtful; see the notes after them.", "substrate": {"formula": "BaMoO4", "space_group": "I4_1/a", "lattice_lengths_A": [5.588, 5.588, 12.626], "face": "(112)", "cells_in_the_ending": 1, "outer_planes_before_relaxing": "O, O₂ at 0.9 Å, Ba₂Mo₂O at 1.7 Å, O at 1.9 Å (the cut goes through a plane of O₂, and leaves it partly filled, with O)", "on_the_relaxed_bare_face": "each element's outermost atom lies at a depth of 0.0 Å for O, 1.6 Å for Mo and 1.7 Å for Ba", "hse06_gap_eV": 5.52, "r2scan_rvv10_gap_without_spin_orbit_coupling_eV": 4.45, "spin_orbit_coupling_included": true, "bare_ionisation_energy_eV": 8.13, "bare_electron_affinity_eV": 2.6}, "film": {"formula": "BN", "space_group": "F-43m", "lattice_lengths_A": [3.611, 3.611, 3.611], "face": "(110)", "cells_in_the_ending": 1, "outer_planes_before_relaxing": "BN, BN at 1.3 Å, BN at 2.6 Å", "on_the_relaxed_bare_face": "each element's outermost atom lies at a depth of 0.0 Å for N and 0.2 Å for B", "note": "The lattice lengths are the unstrained crystal's, and the bare levels the strained film's.", "hse06_gap_eV": 5.79, "r2scan_rvv10_gap_without_spin_orbit_coupling_eV": 4.96, "spin_orbit_coupling_included": false, "bare_ionisation_energy_eV": 8.09, "bare_electron_affinity_eV": 2.3}, "fit": "6 cells of BN(110) on 1 of BaMoO₄(112), with [001] along [11-1], in 58.9 Å² and 204 atoms; the film is strained by +3.2% and +3.1% in the plane and −0.5% along its normal", "values": {"valence_offset_eV": 1.58, "conduction_offset_eV": 1.85, "work_of_separation_J_per_m2": 0.98, "shortest_distance_across_A": 1.47, "interface_dipole_eV": 1.55, "alignment": "staggered (type II), with the lower conduction edge in BaMoO₄ and the higher valence edge in BN"}, "standard_errors": {}, "definitions": {"valence_offset_eV": "The film's valence edge less the substrate's.", "conduction_offset_eV": "The film's conduction edge less the substrate's.", "work_of_separation_J_per_m2": "The energy to part the interface into two relaxed slabs, with the film still strained.", "shortest_distance_across_A": "The shortest distance between an atom of the substrate and one of the film.", "interface_dipole_eV": "How far joining raises the film's levels against the substrate's, from where a common vacuum level puts them."}, "search": ["the learned potential PET-MAD, with D3's dispersion, relaxed 32 placings, and has a work of separation of 1.09 J/m² for this one", "BaMoO₄ ends, before relaxing and in one cell of its face, in O, O₂ at 0.9 Å, Ba₂Mo₂O at 1.7 Å, O at 1.9 Å (the cut goes through a plane of O₂, and leaves it partly filled, with O)", "BN ends, before relaxing and in one cell of its face, in BN, BN at 1.3 Å, BN at 2.6 Å"], "other_endings": [], "bonding": "shortest distance across 1.47 Å (B–O, the film's atom first); contacts within 1.17 times their covalent radii and 0.7 Å of both atoms' shortest: B–O 3.4 per nm² at 1.47–1.50 Å, N–Ba 5.1 per nm² at 2.91–3.23 Å, B–Ba 5.1 per nm² at 3.25–3.45 Å", "structure": {"cell_A": [[7.448, 0.0, 0.0], [0.0, 7.903, 0.0], [0.0, 0.0, 48.0]], "symbols": "O O O O Ba Ba Mo Mo O O O O O O O O Ba Ba Mo Mo O O O O O O O O Ba Ba Mo Mo O O O O O O O O Ba Ba Mo Mo O O O O O O O O Ba Ba Mo Mo O O O O O O O O Ba Ba Mo Mo O O O O B N B N B N B N B N B N B N B N B N B N B N B N B N B N B N B N B N B N B N B N B N B N B N B N B N B N B N B N B N B N B N B N B N B N B N B N B N B N B N B N B N B N B N B N B N B N B N B N B N B N B N B N B N B N B N B N B N B N B N B N B N B N B N B N B N B N", "substrate_atoms": 72, "positions_from_the_learned_potential_A": [[0.93, 6.34, 7.19], [4.93, 6.53, 7.94], [2.85, 0.6, 8.19], [5.52, 1.48, 8.53], [0.67, 1.8, 8.93], [4.53, 4.04, 8.86], [0.7, 5.84, 8.8], [4.42, 0.08, 8.78], [7.12, 4.36, 8.82], [2.29, 5.34, 9.47], [0.07, 7.24, 9.73], [2.9, 2.49, 10.46], [4.34, 7.57, 10.52], [7.1, 2.51, 11.3], [4.96, 4.41, 11.49], [0.15, 5.31, 12.02], [2.79, 5.96, 12.13], [6.5, 7.86, 12.18], [2.8, 2.0, 12.16], [6.52, 3.93, 12.19], [1.72, 0.59, 12.27], [4.37, 1.55, 12.85], [2.17, 3.38, 13.07], [4.98, 6.36, 13.81], [6.41, 3.52, 13.9], [1.77, 6.5, 14.64], [7.02, 0.43, 14.87], [2.23, 1.41, 15.37], [4.88, 1.98, 15.53], [1.16, 3.95, 15.53], [4.88, 5.93, 15.53], [1.16, 0.0, 15.53], [3.81, 4.52, 15.7], [6.47, 5.5, 16.2], [4.27, 7.33, 16.42], [7.07, 2.4, 17.16], [1.06, 7.47, 17.25], [3.87, 2.54, 17.99], [1.67, 4.38, 18.22], [4.32, 5.36, 18.72], [6.98, 5.93, 18.88], [3.25, 0.0, 18.88], [6.98, 1.98, 18.88], [3.25, 3.95, 18.88], [5.91, 0.57, 19.04], [1.12, 1.55, 19.55], [6.36, 3.38, 19.77], [1.72, 6.36, 20.51], [3.16, 3.52, 20.6], [5.96, 6.5, 21.34], [3.78, 0.46, 21.71], [6.42, 1.39, 22.2], [1.62, 2.02, 22.2], [5.3, 3.92, 22.17], [1.63, 5.96, 22.24], [5.38, 7.86, 22.31], [0.56, 4.57, 22.43], [3.21, 5.52, 22.92], [1.05, 7.39, 23.14], [3.48, 2.76, 24.21], [5.33, 7.34, 24.0], [0.64, 2.62, 24.63], [5.9, 4.59, 24.65], [1.03, 5.42, 25.4], [3.73, 5.85, 25.64], [0.16, 0.15, 25.6], [3.83, 2.07, 25.79], [7.38, 4.03, 25.41], [2.93, 0.56, 25.97], [5.51, 1.69, 25.56], [2.97, 3.39, 26.85], [6.77, 3.5, 27.0], [5.78, 3.41, 40.61], [5.13, 4.73, 40.81], [4.11, 4.73, 39.64], [3.21, 3.41, 39.63], [2.25, 3.41, 38.29], [5.04, 4.73, 38.31], [4.12, 4.73, 37.05], [3.18, 3.41, 37.05], [5.98, 3.41, 35.78], [5.04, 4.73, 35.78], [4.12, 4.73, 34.51], [3.18, 3.41, 34.51], [2.25, 3.41, 33.24], [5.04, 4.73, 33.24], [4.12, 4.73, 31.97], [3.18, 3.41, 31.97], [2.27, 3.41, 30.69], [5.04, 4.73, 30.71], [4.11, 4.72, 29.39], [3.21, 3.41, 29.42], [2.21, 3.4, 28.13], [5.09, 4.78, 28.21], [2.06, 3.41, 40.61], [1.4, 4.73, 40.81], [0.39, 4.73, 39.64], [6.94, 3.41, 39.63], [5.97, 3.41, 38.29], [1.32, 4.73, 38.31], [0.39, 4.73, 37.05], [6.91, 3.41, 37.05], [2.25, 3.41, 35.78], [1.32, 4.73, 35.78], [0.39, 4.73, 34.51], [6.91, 3.41, 34.51], [5.98, 3.41, 33.24], [1.32, 4.73, 33.24], [0.39, 4.73, 31.97], [6.91, 3.41, 31.97], [5.99, 3.41, 30.7], [1.32, 4.73, 30.72], [0.41, 4.7, 29.39], [6.92, 3.41, 29.43], [5.93, 3.44, 28.18], [1.41, 4.74, 28.24], [5.78, 6.05, 40.61], [5.13, 7.37, 40.81], [4.11, 7.37, 39.64], [3.21, 6.05, 39.63], [2.25, 6.05, 38.29], [5.04, 7.37, 38.31], [4.12, 7.37, 37.05], [3.18, 6.05, 37.05], [5.98, 6.05, 35.78], [5.04, 7.37, 35.78], [4.12, 7.37, 34.51], [3.18, 6.05, 34.51], [2.25, 6.05, 33.24], [5.04, 7.37, 33.24], [4.12, 7.37, 31.97], [3.18, 6.05, 31.97], [2.24, 6.04, 30.73], [5.04, 7.36, 30.71], [4.09, 7.37, 29.41], [3.2, 6.06, 29.41], [2.02, 6.03, 28.45], [5.12, 7.36, 28.18], [2.06, 6.05, 40.61], [1.4, 7.37, 40.81], [0.39, 7.37, 39.64], [6.94, 6.05, 39.63], [5.97, 6.05, 38.29], [1.32, 7.37, 38.31], [0.39, 7.37, 37.05], [6.91, 6.05, 37.05], [2.25, 6.05, 35.78], [1.32, 7.37, 35.78], [0.39, 7.37, 34.51], [6.91, 6.05, 34.51], [5.98, 6.05, 33.24], [1.32, 7.37, 33.24], [0.39, 7.37, 31.97], [6.91, 6.05, 31.97], [5.97, 6.04, 30.73], [1.31, 7.37, 30.72], [0.37, 7.36, 29.42], [6.93, 6.05, 29.41], [5.77, 6.05, 28.45], [1.36, 7.36, 28.21], [5.78, 0.78, 40.61], [5.13, 2.1, 40.81], [4.11, 2.1, 39.64], [3.21, 0.78, 39.63], [2.25, 0.78, 38.29], [5.04, 2.1, 38.31], [4.12, 2.1, 37.05], [3.18, 0.78, 37.05], [5.98, 0.78, 35.78], [5.04, 2.1, 35.78], [4.12, 2.1, 34.51], [3.18, 0.78, 34.51], [2.25, 0.78, 33.24], [5.04, 2.1, 33.24], [4.12, 2.1, 31.97], [3.18, 0.78, 31.97], [2.24, 0.79, 30.73], [5.04, 2.1, 30.71], [4.11, 2.12, 29.4], [3.2, 0.77, 29.4], [2.04, 0.78, 28.41], [5.07, 2.08, 28.18], [2.06, 0.78, 40.61], [1.4, 2.1, 40.81], [0.39, 2.1, 39.64], [6.94, 0.78, 39.63], [5.97, 0.78, 38.29], [1.32, 2.1, 38.31], [0.39, 2.1, 37.05], [6.91, 0.78, 37.05], [2.25, 0.78, 35.78], [1.32, 2.1, 35.78], [0.39, 2.1, 34.51], [6.91, 0.78, 34.51], [5.98, 0.78, 33.24], [1.32, 2.1, 33.24], [0.39, 2.1, 31.97], [6.91, 0.78, 31.97], [5.96, 0.78, 30.73], [1.32, 2.1, 30.71], [0.4, 2.11, 29.39], [6.91, 0.78, 29.41], [5.75, 0.79, 28.43], [1.38, 2.05, 28.22]], "relaxed_positions_A": [[0.93, 6.34, 7.19], [4.93, 6.53, 7.94], [2.85, 0.6, 8.19], [5.52, 1.48, 8.53], [0.67, 1.8, 8.93], [4.53, 4.04, 8.86], [0.7, 5.84, 8.8], [4.42, 0.08, 8.78], [7.12, 4.36, 8.82], [2.29, 5.34, 9.47], [0.07, 7.24, 9.73], [2.9, 2.49, 10.46], [4.34, 7.57, 10.52], [7.1, 2.51, 11.3], [4.96, 4.41, 11.49], [0.15, 5.31, 12.02], [2.79, 5.96, 12.13], [6.5, 7.86, 12.18], [2.8, 2.0, 12.16], [6.52, 3.93, 12.19], [1.72, 0.59, 12.27], [4.37, 1.55, 12.85], [2.17, 3.38, 13.07], [4.98, 6.36, 13.81], [6.41, 3.52, 13.9], [1.77, 6.5, 14.64], [7.02, 0.43, 14.87], [2.23, 1.41, 15.37], [4.88, 1.98, 15.53], [1.16, 3.95, 15.53], [4.88, 5.93, 15.53], [1.16, 0.0, 15.53], [3.81, 4.52, 15.7], [6.47, 5.5, 16.2], [4.27, 7.33, 16.42], [7.07, 2.4, 17.16], [1.06, 7.47, 17.25], [3.87, 2.54, 17.99], [1.67, 4.38, 18.22], [4.32, 5.36, 18.72], [6.98, 5.93, 18.88], [3.25, 0.0, 18.88], [6.98, 1.98, 18.88], [3.25, 3.95, 18.88], [5.91, 0.57, 19.04], [1.12, 1.55, 19.55], [6.36, 3.38, 19.77], [1.72, 6.36, 20.51], [3.16, 3.52, 20.6], [5.96, 6.5, 21.34], [3.78, 0.46, 21.68], [6.43, 1.39, 22.16], [1.63, 2.01, 22.24], [5.3, 3.92, 22.2], [1.62, 5.97, 22.24], [5.38, 7.87, 22.3], [0.55, 4.57, 22.41], [3.2, 5.53, 22.9], [1.04, 7.39, 23.14], [3.49, 2.77, 24.19], [5.31, 7.36, 23.98], [0.61, 2.63, 24.6], [5.89, 4.62, 24.63], [1.03, 5.43, 25.37], [3.72, 5.84, 25.66], [0.18, 0.17, 25.63], [3.84, 2.07, 25.78], [7.38, 4.04, 25.39], [2.93, 0.57, 25.92], [5.52, 1.69, 25.53], [2.97, 3.39, 26.82], [6.77, 3.51, 26.97], [5.77, 3.41, 40.59], [5.12, 4.73, 40.79], [4.1, 4.73, 39.62], [3.2, 3.41, 39.61], [2.24, 3.41, 38.27], [5.03, 4.73, 38.29], [4.11, 4.73, 37.03], [3.17, 3.41, 37.03], [5.97, 3.41, 35.76], [5.04, 4.73, 35.76], [4.11, 4.73, 34.49], [3.17, 3.41, 34.49], [2.24, 3.41, 33.22], [5.04, 4.73, 33.22], [4.11, 4.73, 31.95], [3.17, 3.41, 31.95], [2.26, 3.41, 30.67], [5.04, 4.73, 30.69], [4.1, 4.72, 29.37], [3.21, 3.4, 29.39], [2.21, 3.39, 28.12], [5.09, 4.78, 28.18], [2.05, 3.41, 40.59], [1.4, 4.73, 40.79], [0.38, 4.73, 39.62], [6.93, 3.41, 39.61], [5.96, 3.41, 38.27], [1.31, 4.73, 38.29], [0.38, 4.73, 37.03], [6.9, 3.41, 37.03], [2.24, 3.41, 35.76], [1.31, 4.73, 35.76], [0.38, 4.73, 34.49], [6.9, 3.41, 34.49], [5.97, 3.41, 33.22], [1.31, 4.73, 33.22], [0.38, 4.73, 31.95], [6.9, 3.41, 31.95], [5.98, 3.41, 30.68], [1.31, 4.73, 30.7], [0.4, 4.7, 29.37], [6.92, 3.41, 29.41], [5.93, 3.44, 28.17], [1.4, 4.74, 28.21], [5.77, 6.04, 40.59], [5.12, 7.36, 40.79], [4.1, 7.36, 39.62], [3.2, 6.04, 39.61], [2.24, 6.04, 38.27], [5.03, 7.36, 38.29], [4.11, 7.36, 37.03], [3.17, 6.04, 37.03], [5.97, 6.04, 35.76], [5.04, 7.36, 35.76], [4.11, 7.36, 34.49], [3.17, 6.04, 34.49], [2.24, 6.04, 33.22], [5.04, 7.36, 33.22], [4.11, 7.36, 31.95], [3.17, 6.04, 31.95], [2.23, 6.04, 30.71], [5.03, 7.36, 30.69], [4.08, 7.36, 29.38], [3.2, 6.05, 29.38], [2.02, 6.02, 28.43], [5.12, 7.36, 28.14], [2.05, 6.04, 40.59], [1.4, 7.36, 40.79], [0.38, 7.36, 39.62], [6.93, 6.04, 39.61], [5.96, 6.04, 38.27], [1.31, 7.36, 38.29], [0.38, 7.36, 37.03], [6.9, 6.04, 37.03], [2.24, 6.04, 35.76], [1.31, 7.36, 35.76], [0.38, 7.36, 34.49], [6.9, 6.04, 34.49], [5.97, 6.04, 33.22], [1.31, 7.36, 33.22], [0.38, 7.36, 31.95], [6.9, 6.04, 31.95], [5.95, 6.03, 30.71], [1.3, 7.36, 30.69], [0.36, 7.36, 29.39], [6.92, 6.05, 29.39], [5.78, 6.04, 28.42], [1.36, 7.35, 28.18], [5.77, 0.78, 40.59], [5.12, 2.09, 40.79], [4.1, 2.09, 39.62], [3.2, 0.78, 39.61], [2.24, 0.78, 38.27], [5.03, 2.09, 38.29], [4.11, 2.09, 37.03], [3.17, 0.78, 37.03], [5.97, 0.78, 35.76], [5.04, 2.09, 35.76], [4.11, 2.09, 34.49], [3.17, 0.78, 34.49], [2.24, 0.78, 33.22], [5.04, 2.09, 33.22], [4.11, 2.09, 31.95], [3.17, 0.78, 31.95], [2.23, 0.78, 30.7], [5.03, 2.09, 30.69], [4.1, 2.11, 29.37], [3.2, 0.77, 29.38], [2.04, 0.77, 28.39], [5.07, 2.07, 28.15], [2.05, 0.78, 40.59], [1.4, 2.09, 40.79], [0.38, 2.09, 39.62], [6.93, 0.78, 39.61], [5.96, 0.78, 38.27], [1.31, 2.09, 38.29], [0.38, 2.09, 37.03], [6.9, 0.78, 37.03], [2.24, 0.78, 35.76], [1.31, 2.09, 35.76], [0.38, 2.09, 34.49], [6.9, 0.78, 34.49], [5.97, 0.78, 33.22], [1.31, 2.09, 33.22], [0.38, 2.09, 31.95], [6.9, 0.78, 31.95], [5.95, 0.78, 30.71], [1.31, 2.09, 30.69], [0.39, 2.1, 29.36], [6.9, 0.77, 29.38], [5.75, 0.79, 28.4], [1.37, 2.04, 28.18]], "largest_force_eV_per_A": 0.11}, "notes_on_the_results": {"warnings": ["BaMoO₄'s bare levels, and so the dipole, are those of its partly filled plane, and may be far from a real surface's. So may the line-up, where the crystals hardly bond."]}, "run_times": ["structure search with the learned potential PET-MAD and D3 (204 atoms): 758 s on 16 vCPUs (AMD EPYC).", "r²SCAN+rVV10 potentials and edges of a bulk crystal in our DFT code, 2 runs (2 to 12 atoms): 5 to 6 s each on 16 vCPUs (AMD EPYC).", "HSE06 band edges of a bulk crystal in our DFT code, 2 runs (2 to 12 atoms): 6 to 9 s each on 16 vCPUs (AMD EPYC).", "r²SCAN+rVV10 relaxation of a slab in our DFT code, 3 runs (72 to 204 atoms): 45 to 720 s each on 16 vCPUs (AMD EPYC).", "r²SCAN+rVV10 single point of a slab in our DFT code, 3 runs (72 to 204 atoms): 53 to 282 s each on 16 vCPUs (AMD EPYC, Intel Xeon)."]}